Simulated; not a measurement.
{"series": "Diffusion of In along interfaces of Ru (hcp)", "what_changes": "the liner or cap", "about": "These values are gathered from the members' own records, and the series may have further members that aren't given here. A pair of members is compared in the methods that have both. The methods disagree on it if two put it in opposite orders, each by more than any stated margin, and it's otherwise too close to tell if one is within that margin. Signs are counted likewise. A percentage is null where the mean size is within the margin. Agreement between methods doesn't show that they're right.", "quantities": [{"quantity": "activation energy in the easiest direction, in eV", "methods_and_checks": ["r²SCAN forms and saddles in the DFT code, from a learned potential's search, with the other methods as single points on those structures, scaled to their own lattices. They're at 0 K, with one defect in a small periodic cell. Each activation energy counts from the lowest state in its own cell, so an interface that binds the mover can have a higher one than the crystal and still carry more. H, B, C, N and O were made to travel only as interstitials. Guests weren't tried inside the liner or cap. This sort missed its lab check, of activation energies along wires' interfaces. Differences between liners or caps were off by 0.39 eV, or 128% of their measured size. Real liners and caps are often amorphous, and ours are crystals."], "members": [{"member": "coincidence interface of Ru(0001) with Ti-terminated TiN(111)", "r²SCAN": 3.8, "PBEsol": 4.02, "RPBE": 3.54}, {"member": "coincidence interface of Ru(0001) with β-Si3N4(0001)", "r²SCAN": 3.67, "PBEsol": 3.93, "RPBE": 3.47}], "agreement": {"margin": 0.05, "all methods": {"on_each_member's_sign": {"agree": 2, "disagree": 0}, "on_each_pair's_order": {"agree": 1, "disagree": 0}}, "PBEsol against r²SCAN": {"on_each_member's_sign": {"agree": 2, "disagree": 0}, "on_each_pair's_order": {"agree": 1, "disagree": 0}, "mean_difference": 0.24, "mean_absolute_difference_as_percent_of_the_mean_size": 6.4, "mean_absolute_difference_in_changes_between_members_as_percent_of_their_mean_size": 30.8}, "RPBE against r²SCAN": {"on_each_member's_sign": {"agree": 2, "disagree": 0}, "on_each_pair's_order": {"agree": 1, "disagree": 0}, "mean_difference": -0.23, "mean_absolute_difference_as_percent_of_the_mean_size": 6.2, "mean_absolute_difference_in_changes_between_members_as_percent_of_their_mean_size": 46.2}}}, {"quantity": "segregation energy of the lowest state, in eV (negative where it's bound)", "methods_and_checks": ["r²SCAN forms and saddles in the DFT code, from a learned potential's search, with the other methods as single points on those structures, scaled to their own lattices. They're at 0 K, with one defect in a small periodic cell. Each activation energy counts from the lowest state in its own cell, so an interface that binds the mover can have a higher one than the crystal and still carry more. H, B, C, N and O were made to travel only as interstitials. Guests weren't tried inside the liner or cap. This sort missed its lab check, of activation energies along wires' interfaces. Differences between liners or caps were off by 0.39 eV, or 128% of their measured size. Real liners and caps are often amorphous, and ours are crystals."], "members": [{"member": "coincidence interface of Ru(0001) with Ti-terminated TiN(111)"}, {"member": "coincidence interface of Ru(0001) with β-Si3N4(0001)", "r²SCAN": -1.6, "PBEsol": -1.69, "RPBE": -1.55}]}, {"quantity": "activation energy in the easiest direction less the perfect crystal's, in eV", "methods_and_checks": ["r²SCAN forms and saddles in the DFT code, from a learned potential's search, with the other methods as single points on those structures, scaled to their own lattices. They're at 0 K, with one defect in a small periodic cell. Each activation energy counts from the lowest state in its own cell, so an interface that binds the mover can have a higher one than the crystal and still carry more. H, B, C, N and O were made to travel only as interstitials. Guests weren't tried inside the liner or cap. This sort missed its lab check, of activation energies along wires' interfaces. Differences between liners or caps were off by 0.39 eV, or 128% of their measured size. Real liners and caps are often amorphous, and ours are crystals."], "members": [{"member": "coincidence interface of Ru(0001) with Ti-terminated TiN(111)", "r²SCAN": -0.97, "PBEsol": -1.03, "RPBE": -0.89}, {"member": "coincidence interface of Ru(0001) with β-Si3N4(0001)", "r²SCAN": -1.1, "PBEsol": -1.12, "RPBE": -0.97}], "agreement": {"margin": 0.05, "all methods": {"on_each_member's_sign": {"agree": 2, "disagree": 0}, "on_each_pair's_order": {"agree": 1, "disagree": 0}}, "PBEsol against r²SCAN": {"on_each_member's_sign": {"agree": 2, "disagree": 0}, "on_each_pair's_order": {"agree": 1, "disagree": 0}, "mean_difference": -0.04, "mean_absolute_difference_as_percent_of_the_mean_size": 3.9, "mean_absolute_difference_in_changes_between_members_as_percent_of_their_mean_size": 30.8}, "RPBE against r²SCAN": {"on_each_member's_sign": {"agree": 2, "disagree": 0}, "on_each_pair's_order": {"agree": 1, "disagree": 0}, "mean_difference": 0.105, "mean_absolute_difference_as_percent_of_the_mean_size": 10.1, "mean_absolute_difference_in_changes_between_members_as_percent_of_their_mean_size": 38.5}}}, {"quantity": "activation energy of that mover's dilute flux in the easiest direction less the perfect crystal's, in eV (with the segregation energy counted)", "methods_and_checks": ["r²SCAN forms and saddles in the DFT code, from a learned potential's search, with the other methods as single points on those structures, scaled to their own lattices. They're at 0 K, with one defect in a small periodic cell. Each activation energy counts from the lowest state in its own cell, so an interface that binds the mover can have a higher one than the crystal and still carry more. H, B, C, N and O were made to travel only as interstitials. Guests weren't tried inside the liner or cap. This sort missed its lab check, of activation energies along wires' interfaces. Differences between liners or caps were off by 0.39 eV, or 128% of their measured size. Real liners and caps are often amorphous, and ours are crystals."], "members": [{"member": "coincidence interface of Ru(0001) with Ti-terminated TiN(111)", "r²SCAN": -1.69, "PBEsol": -1.86, "RPBE": -1.61}, {"member": "coincidence interface of Ru(0001) with β-Si3N4(0001)", "r²SCAN": -2.7, "PBEsol": -2.8, "RPBE": -2.51}], "agreement": {"margin": 0.05, "all methods": {"on_each_member's_sign": {"agree": 2, "disagree": 0}, "on_each_pair's_order": {"agree": 1, "disagree": 0}}, "PBEsol against r²SCAN": {"on_each_member's_sign": {"agree": 2, "disagree": 0}, "on_each_pair's_order": {"agree": 1, "disagree": 0}, "mean_difference": -0.135, "mean_absolute_difference_as_percent_of_the_mean_size": 6.2, "mean_absolute_difference_in_changes_between_members_as_percent_of_their_mean_size": 6.9}, "RPBE against r²SCAN": {"on_each_member's_sign": {"agree": 2, "disagree": 0}, "on_each_pair's_order": {"agree": 1, "disagree": 0}, "mean_difference": 0.135, "mean_absolute_difference_as_percent_of_the_mean_size": 6.2, "mean_absolute_difference_in_changes_between_members_as_percent_of_their_mean_size": 10.9}}}]}